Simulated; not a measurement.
{"formula": "Eu4Mg4Fe3H22", "space_group": "P-43m", "property": "magnetic ground state among collinear orders", "method": {"name": "r²SCAN", "program": "dft", "known_error": "On compounds whose moments are Eu's in our tests, it told rightly whether a magnet has a net moment or is an antiferromagnet in 40 of 65, gave a net moment to 25 of the 51 antiferromagnets, and gave moments to all 6 that have no magnetic order. Its competing phases and elements may have used any of our builds. Put on one zero, their energies agreed within 0.13 meV per atom in nine of ten, but about one magnetic run in fifty ended in another state."}, "notes": ["The moments are spins alone, and a site's is that within a sphere whose radius is about 0.4 of its atom's shortest bond.", "The polarisation is averaged over about 0.1 eV.", "r²SCAN can make the volume of a compound of divalent Eu 5% too small.", "r²SCAN can choose the wrong magnetic order in a metal."], "caution": "Some of these results are doubtful; see the notes after them.", "values": {"magnetic_order": "ferromagnetic", "kind_of_order_is_decided_in_this_method": false, "net_moment_μB_per_formula_unit": 28.0, "magnetisation_T": 1.05, "site_moments_μB": {"Eu": 6.62, "Fe": 0.06}, "spin_polarisation_at_fermi_level_percent": 94, "list_of_orders": [{"order": "parallel spins", "energy_meV_per_magnetic_atom": 0}, {"order": "spins opposed in none of the Eu–Eu pairs at 3.99 Å and all at 4.85 Å", "energy_meV_per_magnetic_atom": 4.0}, {"order": "spins opposed in none of the Eu–Eu pairs at 3.99 Å and 1/3 at 4.85 Å", "energy_meV_per_magnetic_atom": 4.0}, {"order": "spins opposed in none of the Eu–Eu pairs at 3.99 Å and 2/3 at 4.85 Å", "energy_meV_per_magnetic_atom": 5.0}]}, "structure": {"cell": {"a": 6.767}, "sites": [["Eu", "4e", 0.2083, 0.2083, 0.2083], ["Mg", "4e", 0.7092, 0.7092, 0.7092], ["Fe", "3c", 0, 0.5, 0.5], ["H", "4e", 0.8676, 0.8676, 0.8676], ["H", "6g", 0.2341, 0.5, 0.5], ["H", "12h", 0.2661, 0.5, 0]], "relaxed_in": "r²SCAN", "starting_structure": "a guess, made by putting other elements into another crystal's structure, and relaxing or resizing it with learned potentials"}, "ground_state": {"method": "r²SCAN", "program": "dft", "energy_above_hull_meV_per_atom": 0}, "notes_on_the_results": {"notes": ["By their coarse meshes of k-points, the list's energies can be several meV off.", "The magnetic order is undecided, since the lowest states are too close to rank with confidence. One of them has opposed spins and no net moment, and the values are for another.", "This is the lowest state found from 16 collinear starts. The list's distances and energies, per Eu, are from rougher runs with fewer k-points, on the structure relaxed from parallel spins. With the full k-points, and relaxed only where that promised a gain, the best other state lies 3.9 meV per Eu higher. The list leaves out further states, from +7.0 up.", "The minority spin has a gap of 1.97 eV, with the Fermi level within 0.05 eV of its upper edge. r²SCAN puts europium's filled 4f states too high, which often closes a gap, and then makes its magnetic order and spin polarisation unreliable. In that functional the crystal's electrons nearly fill whole bands, so the real one may well be a semiconductor."]}}